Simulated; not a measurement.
{"formula": "Tl2GdP2S7", "space_group": "C2/m", "property": "Bader charges", "method": {"name": "r²SCAN+rVV10, with Bader's analysis of the density", "program": "our DFT code", "known_error": "In our tests on over 100 crystals, our DFT code's and VASP's mean charges of an element differed by 0.01 e in the median, and by about 0.3 e at most, in perchlorates, where our DFT code's match a calculation with all the electrons."}, "notes": ["Sites are numbered by element in the order of the structure's list, and are given only where an element's atoms differ by 0.05 e or more.", "A Bader charge is not an oxidation state: in a salt it's usually smaller, and in an alloy it also counts how the atoms share the space.", "Our own script averages the atoms' charges, and gives any maximum of the density on a bond between two like atoms of a non-metal or metalloid to those atoms.", "The values leave out spin–orbit coupling.", "The remaining notes are on the crystal's structure and ground state.", "The gap in r²SCAN+rVV10 is typically 20 to 30% too narrow, by our tests.", "r²SCAN+rVV10 can choose the wrong magnetic order, or give one to a crystal that really has none."], "caution": "The crystal's structure or ground state is in some doubt; see the notes after the results.", "values": {"mean_charges_e": {"Tl": 0.7, "Gd": 1.96, "P": 1.52, "S": -0.91}, "charges_of_unlike_sites_e": {"P1": 1.63, "P2": 1.42}, "mean_basin_volumes_Å3": {"Tl": 31.7, "Gd": 16.9, "P": 9.9, "S": 28.2}}, "structure": {"cell": {"a": 20.607, "b": 6.615, "c": 9.231, "beta": 108.71}, "sites": [["Tl", "4i", 0.0122, 0, 0.2586], ["Tl", "4i", 0.3189, 0, 0.6865], ["Gd", "4i", 0.3413, 0, 0.1615], ["P", "4i", 0.1652, 0, 0.0551], ["P", "4i", 0.4504, 0, 0.5216], ["S", "4i", 0.2199, 0, 0.9042], ["S", "4i", 0.2306, 0, 0.2737], ["S", "4i", 0.4757, 0, 0.7492], ["S", "8j", 0.1003, 0.25, 0.5843], ["S", "8j", 0.1028, 0.247, 0.0166]], "relaxed_in": "r²SCAN+rVV10", "starting_structure": "a guess, made by putting other elements into another crystal's structure, and relaxing or resizing it with learned potentials"}, "ground_state": {"method": "r²SCAN+rVV10", "program": "our DFT code", "energy_above_hull_meV_per_atom": 0, "magnetic_order": "ferromagnetic", "kind_of_order_is_decided_in_this_method": false}, "notes_on_the_results": {"notes": ["The remaining notes are on the crystal's structure and ground state.", "The magnetic order is undecided, since the lowest states are too close to rank with confidence."]}, "run_times": {"this_property": ["Our DFT code, r²SCAN+rVV10 single point with Bader charges (24 atoms, 64 k-points, spin-polarised): 51 s on 16 vCPUs (AMD EPYC)."]}}